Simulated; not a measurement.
{"formula": "Ca3Sn", "space_group": "P6_3/m", "property": "plasma frequency and Fermi velocity", "method": {"name": "r²SCAN", "program": "The DFT code and BoltzTraP2 26.3.1", "known_error": "In our tests on 28 metals, its plasma frequencies missed the measured ones by 13% in the median and were mostly too high, most of all in the magnets Fe and FeSn, at 1.7 and 2.6 times the measured."}, "notes": ["BoltzTraP2 interpolated the bands from 261 irreducible k-points. The sums over the Fermi surface are at 300 K, without spin–orbit coupling. The plasma frequency is Drude's, unscreened. All electrons are taken to have one mean free path λ, which isn't calculated. Correlations that make electrons heavier are left out."], "structure": {"cell": {"a": 7.258, "c": 5.551}, "sites": [["Ca", "6h", 0.3472, 0.1317, 0.25], ["Sn", "2c", "1/3", "2/3", 0.25]], "relaxed_in": "r²SCAN", "starting_structure": "a guess, made by putting other elements into another crystal's structure, and relaxing or resizing it with learned potentials"}, "values": {"plasma_frequency_eV": 2.16, "rms_fermi_velocity_1e5_m_per_s": 4.35, "resistivity_times_mean_free_path_1e-16_ohm_m2": 46.4, "lowest_plasma_frequency_eV": 2.1, "highest_plasma_frequency_eV": 2.26, "resistivity_times_mean_free_path_along_best_axis_1e-16_ohm_m2": 41.2, "resistivity_times_mean_free_path_along_worst_axis_1e-16_ohm_m2": 49.5}, "ground_state": {"method": "r²SCAN", "program": "dft", "energy_above_hull_meV_per_atom": 48, "magnetic_order": "none"}, "notes_on_the_results": {"notes": ["The plasma frequency is 2.10 eV in the ab plane and 2.26 along c, with a root mean square of 2.16. On their own k-mesh, these sums have 0.30 states per eV and atom at the Fermi level.", "The resistivity times λ is 49.5 × 10⁻¹⁶ Ω m² in the ab plane and 41.2 along c, with a harmonic mean of 46.4."]}, "run_times": {"this_property": ["r²SCAN single point with band energies (8 atoms, 252 k-points, bands at 45 k-points): 18 s on 4 vCPUs (AMD EPYC).", "r²SCAN single point with band energies, 4 runs (8 atoms, 252 k-points): from 6 s (bands at 105 k-points) to 13 s (bands at 320 k-points) on 16 vCPUs (AMD EPYC), summing to 41 s.", "BoltzTraP2, band interpolation and Boltzmann transport, 3 runs (8 atoms, 5 bands): from 3 s (45 irreducible k-points) to 3 s (261 irreducible k-points) on 4 vCPUs (AMD EPYC), summing to 9 s.", "Together these used 13 vCPU-minutes."]}}